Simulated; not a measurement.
{"formula": "LiAc4RhO8", "space_group": "Cmmm", "property": "Bader charges", "method": {"name": "r²SCAN, with Bader's analysis of the density", "program": "our DFT code", "known_error": "In our tests on over 100 crystals, our DFT code's and VASP's mean charges of an element differed by 0.01 e in the median, and by about 0.3 e at most, in perchlorates, where our DFT code's match a calculation with all the electrons."}, "notes": ["Sites are numbered by element in the order of the structure's list, and are given only where an element's atoms differ by 0.05 e or more.", "A Bader charge is not an oxidation state: in a salt it's usually smaller, and in an alloy it also counts how the atoms share the space.", "Our own script averages the atoms' charges, and gives any maximum of the density on a bond between two like atoms of a non-metal or metalloid to those atoms.", "The values leave out spin–orbit coupling.", "The remaining notes are on the crystal's structure and ground state.", "The magnetic orders were compared without spin–orbit coupling, which is strong on Rh, and can change which is lowest.", "r²SCAN can choose the wrong magnetic order, or give one to a crystal that really has none."], "caution": "The crystal's structure or ground state is in some doubt; see the notes after the results.", "structure": {"cell": {"a": 5.896, "b": 13.088, "c": 5.847}, "sites": [["Li", "2a", 0, 0, 0], ["Rh", "2c", 0.5, 0, 0.5], ["Ac", "4i", 0, 0.3529, 0], ["Ac", "4j", 0, 0.1491, 0.5], ["O", "8m", 0.25, 0.25, 0.2474], ["O", "8o", 0.2589, 0, 0.2632]], "relaxed_in": "r²SCAN", "starting_structure": "a guess, made by putting other elements into another crystal's structure, and relaxing or resizing it with learned potentials"}, "values": {"mean_charges_e": {"Li": 0.91, "Rh": 1.06, "Ac": 2.23, "O": -1.36}, "charges_of_unlike_sites_e": {"O1": -1.45, "O2": -1.28}, "mean_basin_volumes_Å3": {"Li": 4.0, "Rh": 17.4, "Ac": 21.4, "O": 14.8}}, "ground_state": {"method": "r²SCAN", "program": "our DFT code", "energy_above_hull_meV_per_atom": 13, "magnetic_order": "antiferromagnetic", "kind_of_order_is_decided_in_this_method": false}, "notes_on_the_results": {"notes": ["The remaining notes are on the crystal's structure and ground state.", "The magnetic order is undecided, since the states that were compared may fill their orbitals differently.", "Without a U, the gap in r²SCAN of a compound with moments on an open d shell can be several times too narrow."]}, "run_times": {"this_property": ["Our DFT code, r²SCAN single point with Bader charges (28 atoms, 100 k-points, spin-polarised): 84 s on 16 vCPUs (Intel Xeon)."]}}